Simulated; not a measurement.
{"formula": "FrTa(PO4)2", "space_group": "C2/m", "property": "band gap", "method": {"name": "HSE06, without phonons or spin–orbit coupling, but for the values that name the coupling", "program": "dft"}, "notes": ["The change that spin–orbit coupling makes to the gap is from HSE06 made self-consistent with it.", "Coordinates of k are in the reciprocal axes of the conventional cell.", "The remaining notes are on the crystal's structure and ground state.", "Nearly all the compounds of Fr from which the hull is built are copies of like elements' compounds, so a missing competing phase is likelier than usual."], "values": {"band_gap_eV": 5.07, "gap_type": "indirect", "valence_top_at": "zone-boundary point k = (1, 0, −0.5)", "conduction_bottom_at": "Γ", "least_direct_gap_eV": 5.2, "least_direct_gap_at": "zone-boundary point k = (0, 0, 0.5)", "band_gap_with_spin_orbit_eV": 4.97, "least_direct_gap_with_spin_orbit_eV": 5.1}, "structure": {"cell": {"a": 8.768, "b": 5.251, "c": 9.08, "beta": 93.31}, "sites": [["Fr", "2a", 0, 0, 0], ["Ta", "2c", 0, 0, 0.5], ["P", "4i", 0.3555, 0, 0.6879], ["O", "4i", 0.2099, 0, 0.5812], ["O", "4i", 0.3228, 0, 0.8457], ["O", "8j", 0.0502, 0.2637, 0.3562]], "relaxed_in": "r²SCAN", "starting_structure": "a guess, made by putting other elements into another crystal's structure, with its cell estimated from like compounds, by learned potentials and a fit to DFT's volumes"}, "ground_state": {"method": "r²SCAN", "program": "dft", "energy_above_hull_meV_per_atom": 0, "band_gap_eV": 3.94, "band_gap_with_spin_orbit_eV": 3.84, "magnetic_order": "none"}, "notes_on_the_results": {"on_the_method": {"known_error": "In our tests on 35 oxides of early transition metals to which it gave over 4 eV, HSE06's gap was always wider than the measured one, mostly an edge of absorption, by 1.0 eV on average."}}, "run_times": {"this_property": ["HSE06 single point with band energies (12 atoms, 30 k-points, bands at 4 k-points): 11 s on 16 vCPUs (Intel Xeon).", "HSE06 single point (12 atoms, 24 k-points): 15 s on 16 vCPUs (Intel Xeon).", "HSE06+SOC single point (12 atoms, 24 k-points): 4.0 min on 32 vCPUs (Intel Xeon).", "Together these used 2.2 vCPU-hours."]}}